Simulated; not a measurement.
{"series": "Pairs of a vacancy of Si with a defect on a site of Si in 4H-SiC, at the charge -3", "what_changes": "the partner", "about": "These values are gathered from the members' own records, and the series may have further members that aren't given here. A pair of members is compared in the methods that have both. The methods disagree on it if two put it in opposite orders, each by more than any stated margin, and it's otherwise too close to tell if one is within that margin. Signs are counted likewise. A percentage is null where the mean size is within the margin. Agreement between methods doesn't show that they're right.", "quantities": [{"quantity": "the relaxation volume with the Fermi level tied to the valence band's edge, in Å³", "methods_and_checks": ["Plane-wave PAW DFT, from supercells' stresses, with each method on its own lattice. Against measurements, and as a share of their mean size, HSE06 missed the volumes of 12 dopants in Si, Ge, GaAs and diamond by 20% on average, the pressure shifts of 16 levels in Si, Ge, GaAs and InP by 19%, and the traceless dipoles of 6 defects in Si and diamond by 26%, with every clear sign right. Most of those levels' shifts are largely the band's own. No other host was checked, and so no oxide or nitride."], "members": [{"member": "As on a site of Si", "HSE06": 7.2, "DD-r²SCAN": 7.3, "r²SCAN": 7.2}, {"member": "B on a site of Si", "note": "In the search this pair lay above its separated parts at every Fermi level, so it isn't bound, and would last only while they can't move.", "HSE06": -1.8, "DD-r²SCAN": -1.6, "r²SCAN": -2.0}, {"member": "Ti on a site of Si", "HSE06": 8.5, "DD-r²SCAN": 8.7, "r²SCAN": 8.4}, {"member": "vanadium on a site of Si", "HSE06": 7.2, "DD-r²SCAN": 7.4, "r²SCAN": 6.8}], "agreement": {"margin": 0.7, "all methods": {"on_each_member's_sign": {"agree": 4, "disagree": 0}, "on_each_pair's_order": {"agree": 5, "disagree": 0, "too_close_to_tell": 1}}, "DD-r²SCAN against HSE06": {"on_each_member's_sign": {"agree": 4, "disagree": 0}, "on_each_pair's_order": {"agree": 5, "disagree": 0, "too_close_to_tell": 1}, "mean_difference": 0.175, "mean_absolute_difference_as_percent_of_the_mean_size": 2.8, "mean_absolute_difference_in_changes_between_members_as_percent_of_their_mean_size": 1.0}, "r²SCAN against HSE06": {"on_each_member's_sign": {"agree": 4, "disagree": 0}, "on_each_pair's_order": {"agree": 5, "disagree": 0, "too_close_to_tell": 1}, "mean_difference": -0.175, "mean_absolute_difference_as_percent_of_the_mean_size": 2.8, "mean_absolute_difference_in_changes_between_members_as_percent_of_their_mean_size": 4.2}}}]}